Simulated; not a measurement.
{"formula": "CmNiPb", "space_group": "Pnma", "property": "magnetic ground state among collinear orders", "method": {"name": "r²SCAN", "program": "dft", "known_error": "On compounds of Ce, Yb and the actinides in our tests, it told rightly whether a magnet has a net moment or is an antiferromagnet in 29 of 41, and gave moments to 30 of 43 that have no magnetic order."}, "notes": ["The moments are spins alone, and a site's is that within a sphere whose radius is about 0.4 of its atom's shortest bond.", "The values with spin–orbit coupling rest on a further run, with no atom moved and the spins started along c. All the others leave it out.", "Nearly all the compounds of Cm from which the hull is built are copies of like elements' compounds, so a missing competing phase is likelier than usual.", "r²SCAN can choose the wrong magnetic order in a metal."], "caution": "Some of these results are doubtful; see the notes after them.", "structure": {"cell": {"a": 7.342, "b": 4.616, "c": 7.746}, "sites": [["Cm", "4c", 0.0188, 0.25, 0.1968], ["Ni", "4c", 0.2934, 0.25, 0.9187], ["Pb", "4c", 0.1831, 0.25, 0.5887]], "relaxed_in": "r²SCAN", "starting_structure": "a guess, made by putting other elements into another crystal's structure, with its cell estimated from like compounds, by learned potentials and a fit to DFT's volumes"}, "values": {"magnetic_order": "antiferromagnetic", "kind_of_order_is_decided_in_this_method": true, "net_moment_μB_per_formula_unit": 0.0, "site_moments_μB": {"Cm": [6.85, -6.85], "Ni": [0.09, -0.09]}, "with_spin_orbit": {"sizes_of_spin_moments_μB": {"Cm": 6.68}}, "without_it_on_the_same_k_points": {"sizes_of_spin_moments_μB": {"Cm": 6.85}}, "list_of_orders": [{"order": "the ground state's order (spins opposed in none of the Cm–Cm pairs at 3.76 Å and half at 3.83 Å)", "energy_meV_per_magnetic_atom": -14.8}, {"order": "spins opposed in none of the Cm–Cm pairs at 3.76 Å and all at 3.83 Å", "energy_meV_per_magnetic_atom": -8.3}, {"order": "spins opposed in half of the Cm–Cm pairs at 3.76 Å and none at 3.83 Å", "energy_meV_per_magnetic_atom": -7.4}, {"order": "spins opposed in half of the Cm–Cm pairs at 3.76 Å and half at 3.83 Å", "energy_meV_per_magnetic_atom": -7.3}, {"order": "spins opposed in all of the Cm–Cm pairs at 3.76 Å and none at 3.83 Å", "energy_meV_per_magnetic_atom": -6.0}, {"order": "parallel spins", "energy_meV_per_magnetic_atom": 0}]}, "ground_state": {"method": "r²SCAN", "program": "dft", "energy_above_hull_meV_per_atom": 30}, "notes_on_the_results": {"notes": ["By their coarse meshes of k-points, the list's energies can be several meV off.", "Another structure of this formula, one built by analogy with a form of SmPdPb, in space group P-62m, lies 14 meV per atom below the crystal.", "Spins are parallel out to 3.76 Å, and opposed in half of the Cm–Cm pairs at 3.83 Å and in all at 4.62 Å. The spins form (010) layers 2.3 Å apart, two up and two down.", "This is the lowest state found from 11 collinear starts. The list's distances and energies, per Cm, are from rougher runs with fewer k-points, on the structure relaxed from parallel spins. With the full k-points, and relaxed only where that promised a gain, this state lies 13.8 meV per Cm below parallel spins. The list leaves out further states, from −4.5 up."]}}